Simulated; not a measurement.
{"formula": "BaPdPtSn2", "space_group": "P4/nmm", "property": "plasma frequency and Fermi velocity", "method": {"name": "r²SCAN", "program": "The DFT code and BoltzTraP2 26.3.1", "known_error": "In our tests on 28 metals, its plasma frequencies missed the measured ones by 13% in the median and were mostly too high, most of all in the magnets Fe and FeSn, at 1.7 and 2.6 times the measured."}, "notes": ["BoltzTraP2 interpolated the bands from 228 irreducible k-points. The sums over the Fermi surface are at 300 K, without spin–orbit coupling. The plasma frequency is Drude's, unscreened. All electrons are taken to have one mean free path λ, which isn't calculated. Correlations that make electrons heavier are left out."], "values": {"plasma_frequency_eV": 4.02, "rms_fermi_velocity_1e5_m_per_s": 5.4, "resistivity_times_mean_free_path_1e-16_ohm_m2": 18.0, "lowest_plasma_frequency_eV": 2.95, "highest_plasma_frequency_eV": 4.46, "resistivity_times_mean_free_path_along_best_axis_1e-16_ohm_m2": 14.2, "resistivity_times_mean_free_path_along_worst_axis_1e-16_ohm_m2": 38.3}, "structure": {"origin_choice": 2, "cell": {"a": 4.802, "c": 10.542}, "sites": [["Ba", "2c", 0.25, 0.25, 0.2467], ["Pd", "2a", 0.75, 0.25, 0], ["Pt", "2c", 0.25, 0.25, 0.6249], ["Sn", "2b", 0.75, 0.25, 0.5], ["Sn", "2c", 0.25, 0.25, 0.8823]], "relaxed_in": "r²SCAN", "starting_structure": "a guess, made by putting other elements into another crystal's structure, and relaxing or resizing it with learned potentials"}, "ground_state": {"method": "r²SCAN", "program": "dft", "energy_above_hull_meV_per_atom": 0, "magnetic_order": "none"}, "notes_on_the_results": {"notes": ["The plasma frequency is 4.46 eV in the ab plane and 2.95 along c, with a root mean square of 4.02. On their own k-mesh, these sums have 0.52 states per eV and atom at the Fermi level.", "The resistivity times λ is 14.2 × 10⁻¹⁶ Ω m² in the ab plane and 38.3 along c, with a harmonic mean of 18.0."]}, "run_times": {"this_property": ["r²SCAN single point with band energies (10 atoms, 192 k-points, bands at 40 k-points): 19 s on 4 vCPUs (AMD EPYC).", "r²SCAN single point with band energies, 4 runs (10 atoms, 192 k-points): from 12 s (bands at 228 k-points) to 20 s (bands at 320 k-points) on 16 vCPUs (AMD EPYC), summing to 63 s.", "BoltzTraP2, band interpolation and Boltzmann transport, 3 runs (10 atoms): from 3 s (7 bands, 40 irreducible k-points) to 7 s (8 bands, 228 irreducible k-points) on 4 vCPUs (AMD EPYC), summing to 15 s.", "Together these used 19 vCPU-minutes."]}}